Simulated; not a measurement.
{"formula": "Ca6RuN5", "space_group": "Cmcm", "property": "Bader charges", "method": {"name": "r²SCAN, with Bader's analysis of the density", "program": "our DFT code", "known_error": "In our tests on over 100 crystals, our DFT code's and VASP's mean charges of an element differed by 0.01 e in the median, and by about 0.3 e at most, in perchlorates, where our DFT code's match a calculation with all the electrons."}, "notes": ["Sites are numbered by element in the order of the structure's list, and are given only where an element's atoms differ by 0.05 e or more.", "A Bader charge is not an oxidation state: in a salt it's usually smaller, and in an alloy it also counts how the atoms share the space.", "Our own script averages the atoms' charges, and gives any maximum of the density on a bond between two like atoms of a non-metal or metalloid to those atoms.", "The remaining notes are on the crystal's structure and ground state.", "r²SCAN can choose the wrong magnetic order, or give one to a crystal that really has none."], "caution": "The crystal's structure or ground state is in some doubt; see the notes after the results.", "values": {"mean_charges_e": {"Ca": 1.42, "Ru": 0.39, "N": -1.78}, "charges_of_unlike_sites_e": {"N1": -1.66, "N2": -2.06, "N3": -1.56}, "mean_basin_volumes_Å3": {"Ca": 13.8, "Ru": 25.3, "N": 20.3}}, "structure": {"cell": {"a": 10.769, "b": 6.297, "c": 12.378}, "sites": [["Ca", "8f", 0, 0.0954, 0.118], ["Ca", "16h", 0.196, 0.3004, 0.6174], ["Ru", "4c", 0, 0.4815, 0.25], ["N", "4c", 0, 0.792, 0.25], ["N", "8e", 0.1674, 0, 0], ["N", "8g", 0.1533, 0.3484, 0.25]], "relaxed_in": "r²SCAN", "starting_structure": "a guess, made by putting other elements into another crystal's structure, and relaxing or resizing it with learned potentials"}, "ground_state": {"method": "r²SCAN", "program": "our DFT code", "energy_above_hull_meV_per_atom": 43, "magnetic_order": "antiferromagnetic", "kind_of_order_is_decided_in_this_method": false}, "notes_on_the_results": {"notes": ["The remaining notes are on the crystal's structure and ground state.", "The crystal's relaxation began in space group P6_3/mcm with 24 atoms in the primitive cell, and didn't keep that symmetry.", "The magnetic order is undecided, since the lowest states are too close to rank with confidence.", "The gap depends on the order: in r²SCAN and on the same k-points, another state, with a net moment of 1.0 μB per formula unit, has a gap that is 0.10 eV narrower.", "Without a U, the gap in r²SCAN of a compound with moments on an open d shell can be several times too narrow.", "The ground state leaves out spin–orbit coupling, which is strong on Ru, and can change or remove the moments, and with them the order and any gap."]}, "run_times": {"this_property": ["Our DFT code, r²SCAN single point with Bader charges (24 atoms, 108 k-points, spin-polarised): 76 s on 16 vCPUs (AMD EPYC)."]}}